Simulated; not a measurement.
{"formula": "Sr6Bi2Ga12O27", "space_group": "R3", "property": "band gap", "method": {"name": "HSE06, without phonons or spin–orbit coupling, but for the values that name the coupling", "program": "dft", "known_error": "In our tests on 56 compounds of Tl, Pb or Bi, HSE06 without spin–orbit coupling missed the measured gap by 0.5 eV on average, and was usually too wide."}, "notes": ["The change that spin–orbit coupling makes to the gap is from HSE06 made self-consistent with it.", "HSE06's band edges weren't searched for again with the coupling, so its gap with that may really be narrower.", "In our tests on 16 gaps under 4 eV, HSE06 with the coupling was 0.2 eV narrower than measured on average, and it can be 1 eV narrower in an ionic crystal.", "Coordinates of k are in the reciprocal axes of the conventional cell."], "caution": "The crystal's structure or ground state is in some doubt; see the notes after the results.", "values": {"band_gap_eV": 4.45, "gap_type": "direct", "valence_top_at": "zone-boundary point k = (0.5, 0.5, 0)", "conduction_bottom_at": "zone-boundary point k = (0.5, 0.5, 0)", "least_direct_gap_eV": 4.45, "band_gap_with_spin_orbit_eV": 4.13, "gap_type_with_spin_orbit": "indirect, but nearly direct", "least_direct_gap_with_spin_orbit_eV": 4.15}, "structure": {"cell": {"a": 18.149, "c": 7.254}, "sites": [["Sr", "9b", 0.0837, 0.5226, 0], ["Sr", "9b", 0.1943, 0.7768, 0.816], ["Bi", "3a", 0, 0, 0.0135], ["Bi", "3a", 0, 0, 0.4271], ["Ga", "9b", 0.0218, 0.2821, 0.9594], ["Ga", "9b", 0.072, 0.6874, 0.1804], ["Ga", "9b", 0.0751, 0.875, 0.7829], ["Ga", "9b", 0.1948, 0.0745, 0.7008], ["O", "9b", 0, 0.088, 0.2238], ["O", "9b", 0.0152, 0.7395, 0.2696], ["O", "9b", 0.0329, 0.1494, 0.6213], ["O", "9b", 0.0494, 0.5909, 0.3052], ["O", "9b", 0.0685, 0.3901, 0.8704], ["O", "9b", 0.0741, 0.5172, 0.6346], ["O", "9b", 0.1278, 0.3862, 0.5053], ["O", "9b", 0.1498, 0.1196, 0.8705], ["O", "9b", 0.187, 0.7656, 0.1739]], "relaxed_in": "r²SCAN", "starting_structure": "a guess, made by putting other elements into another crystal's structure, and relaxing or resizing it with learned potentials"}, "ground_state": {"method": "r²SCAN", "program": "dft", "energy_above_hull_meV_per_atom": 0, "band_gap_eV": 3.62, "band_gap_with_spin_orbit_eV": 3.35, "magnetic_order": "none"}, "notes_on_the_results": {"notes": ["The valence bands are as high at the zone-boundary point k = (0, 1, 0.5), to within 0.01 eV.", "The remaining notes are on the crystal's structure and ground state.", "The ground state's band edges weren't searched for again with spin–orbit coupling, so its gap with that may be too wide."]}, "run_times": {"this_property": ["HSE06 single point with band energies, 2 runs (47 atoms, 7 k-points): 1.7 min (bands at 3 k-points) and 2.6 min (bands at 5 k-points) on 16 vCPUs (AMD EPYC).", "HSE06+SOC single point with band energies (47 atoms, 7 k-points, bands at 3 k-points): 12 min on 32 vCPUs (AMD EPYC).", "Together these used 7.8 vCPU-hours."]}}